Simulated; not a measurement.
{"title": "O dissolved in Mo₂C, between its sites and at its vacancies", "series": ["Light impurities in Mo₂C, at C vacancies", "Light impurities in Mo₂C, at Mo vacancies", "Light impurities in Mo₂C, between the sites", "O in conducting carbides, at vacancies", "O in conducting carbides, between the sites"], "method": "Plane-wave PAW DFT in VASP 6.6.1, in a neutral periodic cell of the ideal crystal, of fixed size, with no spin–orbit coupling. The supercells have no spin, though PBEsol tested the guest's main structures for a moment. The learned potentials PET-MAD-S 1.6 and PET-OMAD-S 1.0 proposed structures and shaped the optimiser's steps, and give none of the values. r²SCAN relaxed them with quicker settings: a coarse 2×2×2 k-mesh, a smearing of 0.2 eV, a cutoff of 400 eV, and softer PAW datasets, some with fewer semicore shells. Those also gave the guest's force constants, by central differences with the host held still. Its final energies are single points at 500 eV, with the recommended or harder datasets, on a 5×5×4 mesh in the coarse mesh's density (Harris's energy), extrapolated from a smearing of 0.1 eV to none. For those each structure was given any symmetry that it had within 0.1 Å, and stretched to those datasets' lattice, which was relaxed at 800 eV. r²SCAN+rVV10, PBEsol and RPBE gave single points at those structures on the coarse mesh, stretched to each one's own lattice (for r²SCAN+rVV10 only to first order, by the pressure), and take r²SCAN's correction for the mesh and its force constants. Each relaxed its own gases and elements.", "search": "Each potential relaxed the guest from starts all over the crystal and within 2.8 Å of each vacancy, and shook the lowest forms. Forms with a neighbour of another element in the vacancy, and the guest at that neighbour's site, were also sought. r²SCAN screened the unlike low ones by single points, and relaxed the likeliest. A lower form can be missed, and the guest meets no other defect or guest. Twenty random cases were searched again, harder and from another seed but with the same potentials. They gave no lower interstitial, and one trap that was 0.04 eV lower. ", "definitions": "A solution energy is that of putting one guest atom in the crystal, in the lowest form found, and is positive where that costs energy. It's static unless it has the zero-point energies, of the guest and the gas alone. At a vacancy the guest may take the empty site or lie beside it, and the removed atom joins its own pure element (diamond; body-centred cubic Mo), so those energies are lower in a crystal that is poor in that element, and the sites are not for one equilibrium. A binding energy is that gained when an interstitial guest meets a vacancy that is already there. A solubility is the guests per host atom in equilibrium with 1 bar of each named gas, for an ideal gas and guests that don't meet. Above about −2 it only says how far the guest's activity must fall for the solution to be dilute, and any compound that the guest forms with the host would cap it. Values at a temperature count the guest's own harmonic vibrations and its equivalent places, but not the host's vibrations, expansion, melting or changes of phase, which can be worth a decade or two. A relaxation volume is the defect's swelling of the crystal at a fixed shape: the rise in the cell's pressure times its volume, over the bulk modulus for an even scaling of the perfect crystal. A free crystal's can differ much where the crystal is anisotropic or its atoms shift under pressure, and a small one even in sign. The strain energy is roughly what the even swelling would release, and hasn't been taken off.", "known_errors": "We found no sound measurement for this sort of guest and host, so these values are unchecked. In tests, a still finer mesh moved solution and binding energies by up to 0.07 eV (6%) in eight cases, harder datasets at 600 eV by up to 0.04 eV (1%) in six, and a self-consistent density moved five solution energies by up to 0.03 eV (1%). Seventeen metals' vacancies were within 3% of a second program's. The fine mesh's own correction can be 0.6 eV (20 to 60%), so the other methods, which borrow it, aren't wholly independent. The cell's size wasn't tested. Relaxation volumes come from the coarse mesh, and were up to 12% off for five interstitials, and probably about 20% for copper's vacancy, though one doubtful test gave 50%.", "doubts": ["Some of these results are doubtful; see the notes after them."], "host": {"name": "Mo₂C", "structure": "anti-α-PbO₂ type", "space_group": "Pbcn (60)", "r²SCAN lattice constants, Å": [4.728, 6.056, 5.215], "r²SCAN bulk modulus, under a uniform stretch with no relaxation, GPa": 315, "supercell": "144 sites, about 12 Å or more from their images", "formation energy, eV per atom": {"r²SCAN": -0.17, "r²SCAN+rVV10": -0.17, "PBEsol": -0.2, "RPBE": -0.18}, "r²SCAN mean Bader charges, e": {"Mo": 0.77, "C": -1.54}}, "forms": {"as an interstitial": {"solution energy, eV": {"from O₂ gas": {"static": {"r²SCAN": -0.47, "r²SCAN+rVV10": -0.55, "PBEsol": -0.38, "RPBE": 0.14}, "with zero-point energies": {"r²SCAN": -0.41, "r²SCAN+rVV10": -0.49, "PBEsol": -0.31, "RPBE": 0.21}}, "from H₂O, leaving H₂": {"static": {"r²SCAN": 2.01, "r²SCAN+rVV10": 1.94, "PBEsol": 2.26, "RPBE": 2.5}, "with zero-point energies": {"r²SCAN": 1.82, "r²SCAN+rVV10": 1.75, "PBEsol": 2.07, "RPBE": 2.33}}}, "agreement": "r²SCAN, r²SCAN+rVV10, PBEsol and RPBE put the static solution energy from O₂ gas from -0.55 to 0.14 eV, a spread of 147% of r²SCAN's value, and differ on its sign.", "log₁₀ of the solubility in this form": {"under O₂": {"100 °C": {"r²SCAN": 0.7, "r²SCAN+rVV10": 1.9, "PBEsol": -0.5, "RPBE": -7.6}, "400 °C": {"r²SCAN": -1.8, "r²SCAN+rVV10": -1.1, "PBEsol": -2.5, "RPBE": -6.5}, "800 °C": {"r²SCAN": -2.9, "r²SCAN+rVV10": -2.4, "PBEsol": -3.3, "RPBE": -5.8}}, "under H₂O and H₂": {"100 °C": {"r²SCAN": -27.5, "r²SCAN+rVV10": -26.4, "PBEsol": -30.9, "RPBE": -34.3}, "400 °C": {"r²SCAN": -16.3, "r²SCAN+rVV10": -15.7, "PBEsol": -18.2, "RPBE": -20.1}, "800 °C": {"r²SCAN": -10.9, "r²SCAN+rVV10": -10.5, "PBEsol": -12.1, "RPBE": -13.4}}}, "r²SCAN's lowest form": {"form": "The guest lies 1.72 Å from the nearest site, which is one of Mo. Site with no atom of its own within 0.7 Å: C (1.9 Å from the guest). An atom of C (3.3 Å from the guest) lies off the sites, or shares one.", "guest's nearest atoms' distances, Å": {"Mo": [1.92, 1.99, 2.0, 2.04]}, "guest's Bader charge, e": -1.2, "guest's Bader volume, Å³": 8.3, "quanta of the guest's vibrations, meV": [70, 71, 88], "relaxation volume, Å³": 8.9, "strain energy of the fixed cell, eV": 0.04, "atoms around the guest (x y z from it, Å)": "Mo -1.91 -0.04 0.05; Mo 0.75 1.65 -0.83; Mo 0.59 0.02 1.92; Mo 0.75 -1.67 -0.89; C 1.86 -0.02 -1.71; C 1.84 -1.50 0.95; Mo 3.06 -0.07 0.02; C -2.83 1.52 0.95; C -2.97 -0.03 -1.70; Mo 0.61 -0.04 -3.40; Mo -1.73 -1.52 -2.58; Mo -1.71 3.03 0.06; C -2.98 -1.54 0.94; Mo -1.78 1.52 -2.58; C -0.56 3.00 -1.69"}, "other low forms": [{"static energy over that form, eV": {"r²SCAN": 0.13, "r²SCAN+rVV10": 0.09, "PBEsol": 0.1, "RPBE": 0.19}, "in r²SCAN": {"form": "The guest lies 2.04 Å from the nearest site, which is one of Mo.", "guest's nearest atoms' distances, Å": {"Mo": [2.09, 2.09, 2.14, 2.14, 2.38, 2.38], "C": [2.49, 2.49]}, "guest's Bader charge, e": -1.24, "guest's Bader volume, Å³": 8.3, "quanta of the guest's vibrations, meV": [41, 49, 61], "relaxation volume, Å³": 5.3, "strain energy of the fixed cell, eV": 0.02, "atoms around the guest (x y z from it, Å)": "Mo 1.23 -1.42 0.92; Mo -1.23 -1.42 -0.92; Mo 1.24 0.04 -1.74; Mo -1.24 0.04 1.74; Mo 1.36 1.70 0.95; Mo -1.36 1.70 -0.95; C 2.49 0.07 0.02; C -2.49 0.07 -0.02; C 0.00 -2.94 0.00; C 0.01 1.58 2.58; C -0.01 1.58 -2.58; C 0.00 3.04 0.00"}}, {"static energy over that form, eV": {"r²SCAN": 0.11, "r²SCAN+rVV10": 0.1, "PBEsol": 0.12, "RPBE": 0.14}, "in r²SCAN": {"form": "The guest lies 1.54 Å from the nearest site, which is one of Mo.", "guest's nearest atoms' distances, Å": {"Mo": [1.94, 1.97, 2.02, 2.04], "C": [2.3, 2.48, 2.48]}, "guest's Bader charge, e": -1.15, "guest's Bader volume, Å³": 7.9, "quanta of the guest's vibrations, meV": [64, 73, 98], "relaxation volume, Å³": 8.3, "strain energy of the fixed cell, eV": 0.04, "atoms around the guest (x y z from it, Å)": "Mo -1.91 0.27 -0.19; Mo 0.88 -1.54 0.85; Mo 0.66 1.79 0.68; Mo 0.60 0.29 -1.92; C -0.60 1.92 -1.11; C 1.88 0.24 1.60; C 1.87 -1.25 -1.06; Mo 3.06 0.22 -0.14; Mo -1.71 -1.24 2.45; Mo -1.77 -2.79 -0.13; C -0.60 -2.83 1.60; Mo 0.64 0.23 3.28; C -2.95 0.24 1.58; C -2.96 -1.26 -1.05; Mo 0.67 -2.77 -1.91"}}]}, "at the C vacancy": {"lone vacancy's formation energy, eV": {"r²SCAN": 1.02, "r²SCAN+rVV10": 1.03, "PBEsol": 1.08, "RPBE": 0.96}, "solution energy, with the making of the vacancy, eV": {"from O₂ gas": {"static": {"r²SCAN": -0.78, "r²SCAN+rVV10": -0.88, "PBEsol": -0.75, "RPBE": -0.16}, "with zero-point energies": {"r²SCAN": -0.76, "r²SCAN+rVV10": -0.86, "PBEsol": -0.73, "RPBE": -0.14}}, "from H₂O, leaving H₂": {"static": {"r²SCAN": 1.71, "r²SCAN+rVV10": 1.6, "PBEsol": 1.88, "RPBE": 2.21}, "with zero-point energies": {"r²SCAN": 1.48, "r²SCAN+rVV10": 1.37, "PBEsol": 1.66, "RPBE": 1.98}}}, "binding energy, eV": {"static": {"r²SCAN": 1.32, "r²SCAN+rVV10": 1.36, "PBEsol": 1.45, "RPBE": 1.26}, "with zero-point energies": {"r²SCAN": 1.36, "r²SCAN+rVV10": 1.41, "PBEsol": 1.49, "RPBE": 1.3}}, "agreement": "r²SCAN, r²SCAN+rVV10, PBEsol and RPBE put the static binding energy from 1.26 to 1.45 eV, a spread of 14% of r²SCAN's value.", "log₁₀ of the vacancies per host atom that would trap half of the guests": {"100 °C": {"r²SCAN": -18.8, "r²SCAN+rVV10": -19.3, "PBEsol": -20.5, "RPBE": -18.0}, "400 °C": {"r²SCAN": -10.6, "r²SCAN+rVV10": -10.9, "PBEsol": -11.5, "RPBE": -10.2}, "800 °C": {"r²SCAN": -6.8, "r²SCAN+rVV10": -6.9, "PBEsol": -7.4, "RPBE": -6.6}}, "in r²SCAN": {"form": "The guest is on a site of C, 0.02 Å from its centre.", "guest's nearest atoms' distances, Å": {"Mo": [2.14, 2.14, 2.16, 2.16, 2.16, 2.16]}, "guest's Bader charge, e": -1.3, "guest's Bader volume, Å³": 8.3, "quanta of the guest's vibrations, meV": [41, 49, 53], "relaxation volume, Å³": 0.7, "strain energy of the fixed cell, eV": 0.0, "atoms around the guest (x y z from it, Å)": "Mo -1.15 -1.56 0.91; Mo 1.15 -1.56 -0.91; Mo -1.20 1.58 0.86; Mo 1.20 1.58 -0.86; Mo -1.21 -0.03 -1.79; Mo 1.21 -0.03 1.79; C -0.01 1.49 2.60; C 0.01 1.49 -2.60"}}, "at the Mo vacancy": {"lone vacancy's formation energy, eV": {"r²SCAN": 2.5, "r²SCAN+rVV10": 2.67, "PBEsol": 2.91, "RPBE": 2.43}, "solution energy, with the making of the vacancy, eV": {"from O₂ gas": {"static": {"r²SCAN": 0.87, "r²SCAN+rVV10": 0.91, "PBEsol": 1.29, "RPBE": 1.45}, "with zero-point energies": {"r²SCAN": 0.9, "r²SCAN+rVV10": 0.94, "PBEsol": 1.32, "RPBE": 1.49}}, "from H₂O, leaving H₂": {"static": {"r²SCAN": 3.36, "r²SCAN+rVV10": 3.4, "PBEsol": 3.92, "RPBE": 3.82}, "with zero-point energies": {"r²SCAN": 3.14, "r²SCAN+rVV10": 3.18, "PBEsol": 3.71, "RPBE": 3.61}}}, "binding energy, eV": {"static": {"r²SCAN": 1.16, "r²SCAN+rVV10": 1.21, "PBEsol": 1.24, "RPBE": 1.12}, "with zero-point energies": {"r²SCAN": 1.19, "r²SCAN+rVV10": 1.24, "PBEsol": 1.27, "RPBE": 1.15}}, "agreement": "r²SCAN, r²SCAN+rVV10, PBEsol and RPBE put the static binding energy from 1.12 to 1.24 eV, a spread of 10% of r²SCAN's value.", "log₁₀ of the vacancies per host atom that would trap half of the guests": {"100 °C": {"r²SCAN": -16.4, "r²SCAN+rVV10": -17.0, "PBEsol": -17.5, "RPBE": -15.8}, "400 °C": {"r²SCAN": -9.2, "r²SCAN+rVV10": -9.5, "PBEsol": -9.8, "RPBE": -8.9}, "800 °C": {"r²SCAN": -5.8, "r²SCAN+rVV10": -6.0, "PBEsol": -6.2, "RPBE": -5.7}}, "in r²SCAN": {"form": "The guest lies 2.05 Å from the nearest site, which is one of Mo. Site with no atom of its own within 0.7 Å: Mo (2.1 Å from the guest).", "guest's nearest atoms' distances, Å": {"Mo": [2.08, 2.1, 2.11, 2.11, 2.28], "C": [2.49, 2.5]}, "guest's Bader charge, e": -1.18, "guest's Bader volume, Å³": 9.0, "quanta of the guest's vibrations, meV": [50, 53, 64], "relaxation volume, Å³": 1.0, "strain energy of the fixed cell, eV": 0.0, "atoms around the guest (x y z from it, Å)": "Mo 1.19 -1.45 0.88; Mo -1.23 -1.44 -0.91; Mo 1.23 -0.02 -1.72; Mo -1.20 0.04 1.74; Mo -1.29 1.66 -0.89; C 2.49 -0.01 -0.03; C -2.50 0.04 -0.01; C -0.03 -2.99 -0.01; C 0.01 1.52 2.57; C -0.02 1.53 -2.58; C 0.00 3.01 0.00"}}}, "notes_on_the_results": {"doubts": ["This crystal has empty places, and in the lowest interstitial at least one of its atoms has left its own site, which may take a high barrier. The values assume that such an atom stays near, though it may go off altogether and leave the guest with a vacancy. By the quicker settings, the guest in the undisturbed crystal lies about 0.1 eV higher, and would have a higher solution energy, a stronger binding to vacancies and perhaps a lower barrier, by up to that much.", "Another relaxation of the Mo vacancy, alone or with the guest, didn't finish, and might have ended lower."]}, "run_times": ["a perfect crystal, relaxed in r²SCAN in VASP, 4 runs (1 to 12 atoms): 68 to 1,461 s each on 32 vCPUs (AMD EPYC, Intel Xeon).", "a perfect crystal, relaxed in PBEsol in VASP, 3 runs (1 to 12 atoms): 40 to 819 s each on 32 vCPUs (AMD EPYC).", "a perfect crystal, relaxed in RPBE in VASP, 3 runs (1 to 12 atoms): 35 to 902 s each on 32 vCPUs (AMD EPYC, Intel Xeon).", "a perfect crystal, relaxed in r²SCAN+rVV10 in VASP, 3 runs (1 to 12 atoms): 50 to 835 s each on 32 vCPUs (AMD EPYC, Intel Xeon).", "a reference gas, relaxed in r²SCAN in VASP, with its vibrations, 3 runs (2 to 3 atoms): 197 to 478 s each on 16 vCPUs (AMD EPYC).", "a reference gas, relaxed in PBEsol in VASP, with its vibrations, 3 runs (2 to 3 atoms): 195 to 297 s each on 16 vCPUs (AMD EPYC, Intel Xeon).", "a reference gas, relaxed in RPBE in VASP, with its vibrations, 3 runs (2 to 3 atoms): 90 to 297 s each on 16 vCPUs (AMD EPYC, Intel Xeon).", "a reference gas, relaxed in r²SCAN+rVV10 in VASP, with its vibrations, 3 runs (2 to 3 atoms): 550 to 1,077 s each on 16 vCPUs (AMD EPYC).", "single points in r²SCAN and r²SCAN+rVV10 in VASP, with Bader charges by critic2, and r²SCAN's levels on the fine mesh, 14 runs (143 to 145 atoms): 6,615 to 23,291 s each on 32 vCPUs (AMD EPYC, Intel Xeon).", "a PBEsol single point in VASP, on the coarse mesh, 14 runs (143 to 145 atoms): 1,080 to 2,541 s each on 16 vCPUs (AMD EPYC, Intel Xeon).", "a RPBE single point in VASP, on the coarse mesh, 14 runs (143 to 145 atoms): 1,718 to 3,221 s each on 16 vCPUs (AMD EPYC, Intel Xeon).", "a search for forms and paths with the learned potential PET-MAD-S 1.6, which only proposes structures (145 atoms): 2,337 s on 8 vCPUs (AMD EPYC).", "a search for forms and paths with the learned potential PET-OMAD-S 1.0, which only proposes structures (145 atoms): 1,856 s on 8 vCPUs (AMD EPYC).", "the choice of the next runs, with any further paths from the learned potential PET-MAD-S 1.6, 11 runs: 2 to 3 s each on 4 vCPUs (AMD EPYC, Intel Xeon).", "a r²SCAN single point in VASP, to screen a proposed structure, 75 runs (143 to 145 atoms): 1,010 to 3,080 s each on 16 vCPUs (AMD EPYC, Intel Xeon).", "a r²SCAN relaxation in VASP, with the guest's force constants, 13 runs (144 to 145 atoms): 3,317 to 14,329 s each on 32 vCPUs (AMD EPYC, Intel Xeon).", "a r²SCAN search for a saddle in VASP, with the guest's force constants and a descent to its ends, 9 runs (145 atoms): 6,795 to 25,345 s each on 32 vCPUs (AMD EPYC, Intel Xeon).", "PBEsol single points in VASP, with and without spin, 4 runs (144 to 145 atoms): 3,278 to 5,216 s each on 16 vCPUs (AMD EPYC, Intel Xeon).", "a search for single sites' forms with the learned potential PET-MAD-S 1.6, which only proposes structures, 2 runs (143 atoms): 380 to 701 s each on 4 vCPUs (AMD EPYC, Intel Xeon).", "a search for single sites' forms with the learned potential PET-OMat-S 1.0, which only proposes structures, 2 runs (143 atoms): 536 to 617 s each on 4 vCPUs (AMD EPYC).", "a r²SCAN relaxation in VASP, 2 runs (143 atoms): 2,231 to 2,242 s each on 32 vCPUs (AMD EPYC, Intel Xeon).", "a search for the guest's forms at a vacancy with the learned potential PET-MAD-S 1.6, which only proposes structures, 4 runs (144 atoms): 446 to 1,005 s each on 8 vCPUs (AMD EPYC, Intel Xeon).", "a search for the guest's forms at a vacancy with the learned potential PET-OMAD-S 1.0, which only proposes structures, 2 runs (144 atoms): 260 to 546 s each on 8 vCPUs (AMD EPYC, Intel Xeon)."]}